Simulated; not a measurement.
{"property": "ideal shear strength", "host": "CoAl", "host_structure": "B2", "load": "shear on (1 1 0) along [1 -1 0]", "series": ["Ideal strengths of B2 CoAl", "The ideal strength of B2 crystals in shear on (1 1 0) along [1 -1 0]"], "definition": "The crystal's (1 1 0) planes, whose normal is z, are sheared evenly towards [1 -1 0], which is x, with its atoms and the other five stresses relaxed. The ideal strength is the first peak of the true stress against the engineering strain, along a path that keeps the cell's periodicity and the symmetry that the load leaves. It is an upper bound for a crystal with no defects, and real ones usually fail far below it.", "method": "r²SCAN, PBEsol and RPBE each relaxed the crystal and followed its own path, in VASP 6.6.1 (a patched build), in a cell of 2 atoms with 6,750 k-points and Methfessel–Paxton smearing of 0.2 eV. All values are from plane waves to 600 eV and the PAW datasets Co_sv_GW and Al. Stresses were corrected for the basis's Pulay stress. An optimiser of ours relaxed whatever the load's symmetry leaves free, until what was left should change the stress by about 1% or 0.02 GPa, though a point, even the peak, can be some 6% high where the crystal is about to give way. The highest point was then nudged, within that symmetry, and relaxed again more tightly. A fall of under 2% or 0.12 GPa isn't counted as a peak. The peak is the highest calculated point, so its strain can be off by half a step, and its stress can be about 2% low. The runs had no spin. r²SCAN's path was tested near its highest stress, and further back if it was unstable there. The test took the phonons by finite displacements (Phonopy), at the 16 wavevectors of a supercell of 32 atoms with 192 k-points, and long waves in every direction from the elastic constants under that stress. It misses instabilities at other wavevectors, and any that has healed by that strain. Wavevectors are in the conventional cell's reciprocal vectors. There is no spin–orbit coupling, zero-point motion or temperature.", "known_errors": "On the cases calculated so far, the main method missed its check against published measurements, most of them taken from abstracts or at second hand: a crystal's lowest limit in shear differed from the stress at an indenter's first pop-in by 38% (1.9 GPa) at the median of 22 crystals, and was the higher in 12, and the order was right in 83% of the pairs whose measurements differ by over 30%. In a sample of cases, a finer k-mesh with less smearing moved most peaks by under 1%, but several metals' by up to 7%. Where a curve pauses, the mesh can also decide whether that pause counts as the first peak, and so change the value severalfold. Single points in a second code, our DFT code, on the same structures gave most peak stresses within 2%, and all over 1 GPa within 6%. A metal's first slope is less certain than its peak. ", "doubts": ["Some of these results are doubtful; see the notes after them."], "peak_stress_GPa": {"r2SCAN": 26.8, "PBEsol": 25.0, "RPBE": 21.9}, "agreement": "The methods span 4.9 GPa, or 20% of their mean size.", "strain_at_the_peak_percent": {"r2SCAN": 56.0, "PBEsol": 52.5, "RPBE": 52.5}, "how_the_path_ends": {"r2SCAN, PBEsol and RPBE": "The stress passes through a smooth peak."}, "earlier_instability": "In r²SCAN the path becomes unstable at about 35.5% strain and 19.0 GPa, which is 71% of its highest stress, by a soft phonon at q = (0.5, 0.5, 0). Beyond that the crystal would leave this path. It may fail there, or turn into a less symmetric form that carries more, which wasn't followed.", "peak_stress_over_modulus_under_this_load_r2SCAN": 0.241, "unstrained_crystal": {"space_group": "Pm-3m (221)", "conventional_cell_to_which_the_indices_refer": {"r2SCAN": {"a_ang": 2.82}, "PBEsol": {"a_ang": 2.824}, "RPBE": {"a_ang": 2.873}}, "modulus_under_this_load_from_the_elastic_constants_r2SCAN_GPa": 111, "the_same_from_a_parabola_through_the_path's_first_three_points_r2SCAN_GPa": 114, "structure_r2SCAN": {"cell_ang": [[1.994, 0.0, 1.994], [-1.994, 0.0, 1.994], [0.0, -2.82, 0.0]], "atoms_ang": ["Co 0.000 0.000 0.000", "Al 0.000 -1.410 1.994"]}}, "path_r2SCAN": {"columns": ["strain_percent", "stress_GPa", "energy_meV_per_atom", "volume_change_percent", "strain_along_z_percent", "the_Co–Co_bond_that_stretches_most_ang"], "rows": ["0.0 | 0.0 | 0.0 | 0.0 | 0.0 | 2.82", "1.4 | 1.54 | 0.8 | 0.0 | 0.0 | 2.84", "3.5 | 3.65 | 4.6 | 0.1 | 0.2 | 2.874", "7.0 | 6.7 | 17.3 | 0.3 | 0.5 | 2.934", "10.5 | 9.31 | 36.7 | 0.6 | 1.0 | 2.998", "14.0 | 11.5 | 61.7 | 1.0 | 1.5 | 3.064", "17.5 | 13.5 | 91.4 | 1.4 | 2.0 | 3.133", "21.0 | 15.0 | 124.9 | 1.8 | 2.6 | 3.204", "24.5 | 15.8 | 160.4 | 2.3 | 3.2 | 3.278", "28.0 | 16.4 | 197.1 | 2.8 | 3.8 | 3.352", "31.5 | 17.5 | 235.7 | 3.2 | 4.4 | 3.426", "35.0 | 18.8 | 276.9 | 3.7 | 5.1 | 3.499", "38.5 | 20.3 | 321.7 | 4.3 | 5.7 | 3.571", "42.0 | 22.2 | 371.4 | 4.9 | 6.6 | 3.642", "45.5 | 24.1 | 426.7 | 5.5 | 7.7 | 3.711", "49.0 | 25.7 | 487.6 | 6.3 | 9.0 | 3.78", "52.5 | 26.6 | 553.0 | 7.3 | 10.6 | 3.849", "56.0 | 26.8 | 620.3 | 8.4 | 12.3 | 3.919", "59.5 | 26.1 | 688.8 | 9.6 | 14.3 | 3.989"]}, "tests_of_stability_r2SCAN": {"columns": ["strain_percent", "lowest_phonon", "stiffness_of_the_softest_long_wave_GPa"], "rows": ["35.0 | 0.50 THz at q = (0.5, 0.5, 0) | 33.4", "38.5 | 1.23i THz at q = (0.5, 0.5, 0) | 31.5", "42.0 | 1.98i THz at q = (0.5, 0.5, 0) | 17.2", "45.5 | 2.63i THz at q = (0.5, 0.5, 0) | 3.0", "52.5 | 3.82i THz at q = (0.5, 0.5, 0) | -28.1"]}, "path_PBEsol_strain_percent_and_stress_GPa": "0.0 0.0; 1.4 1.18; 3.5 2.81; 7.0 5.16; 10.5 7.32; 14.0 9.35; 17.5 10.7; 21.0 11.5; 24.5 12.4; 28.0 13.6; 31.5 15.1; 35.0 16.9; 38.5 18.7; 42.0 20.7; 45.5 22.6; 49.0 24.2; 52.5 25.0; 56.0 24.9; 59.5 24.1", "path_RPBE_strain_percent_and_stress_GPa": "0.0 0.0; 1.4 1.01; 3.5 2.43; 7.0 4.51; 10.5 6.43; 14.0 8.22; 17.5 9.53; 21.0 10.3; 24.5 11.1; 28.0 12.1; 31.5 13.4; 35.0 14.9; 38.5 16.5; 42.0 18.3; 45.5 20.0; 49.0 21.3; 52.5 21.9; 56.0 21.8; 59.5 21.0", "at_the_highest_stress_r2SCAN": {"space_group": "P2/m (10)", "stresses_xx_yy_zz_yz_xz_xy_GPa_tension_positive": [0.02, -0.01, 0.03, 0.0, 26.8, 0.0], "bonds_in_the_cell_with_their_lengths_unstrained_and_here_ang": ["1 Co–Co: 2.82 to 3.92", "1 Al–Al: 2.82 to 3.92", "4 Co–Al: 2.44 to 2.82", "4 Co–Al: 2.44 to 2.47", "1 Co–Co: 2.82 to 2.58", "1 Al–Al: 2.82 to 2.58", "1 Co–Co: 2.82 to 2.45", "1 Al–Al: 2.82 to 2.45"], "structure": {"cell_ang": [[3.217, 0.0, 2.239], [-0.983, 0.0, 2.239], [0.0, -2.584, 0.0]], "atoms_ang": ["Co 0.000 0.000 0.000", "Al 1.117 -1.292 2.239"]}}, "notes_on_the_results": {"doubts": ["At the highest stress, r²SCAN has a state with moments of up to 1.11 μB that is 100.7 meV an atom lower. On the same structure its stress is about 20.5 GPa, against 26.8 without spin.", "That order isn't included."]}, "run_times": ["r²SCAN relaxation of the crystal, in VASP (2 atoms): 185 s on 16 vCPUs (Intel Xeon).", "r²SCAN relaxations along the path, in VASP, 3 runs (2 atoms): 712 to 1,258 s each on 16 vCPUs (AMD EPYC).", "r²SCAN single point at the peak, and a trial of moments, in VASP (2 atoms): 3,706 s on 16 vCPUs (Intel Xeon).", "r²SCAN phonons and stiffness of the unstrained crystal, in VASP (32 atoms): 1,684 s on 32 vCPUs (AMD EPYC).", "r²SCAN phonons and stiffness of the strained crystal, in VASP, 5 runs (32 atoms): 14,308 to 23,810 s each on 32 vCPUs (AMD EPYC).", "PBEsol relaxation of the crystal, in VASP (2 atoms): 27 s on 16 vCPUs (Intel Xeon).", "PBEsol relaxations along the path, in VASP, 2 runs (2 atoms): 352 to 1,262 s each on 16 vCPUs (AMD EPYC, Intel Xeon).", "RPBE relaxation of the crystal, in VASP (2 atoms): 32 s on 16 vCPUs (Intel Xeon).", "RPBE relaxations along the path, in VASP (2 atoms): 1,206 s on 16 vCPUs (AMD EPYC)."]}